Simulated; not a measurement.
{"formula": "Ac6MnGe2S14", "space_group": "P3", "property": "orbital make-up of the electronic states", "method": {"name": "r²SCAN+rVV10, with Löwdin's projections of the states", "program": "our DFT code", "known_error": "In our tests on 61 crystals, our DFT code and VASP agreed within 0.05 eV on a centre and 1 point on a share nine times in ten, but another choice of orbitals often changes a share by 10 to 60% of itself, and typically moves a centre by 0.1 eV, or by 0.3 for an early metal's d and 0.7 for a metal's p."}, "notes": ["Our DFT code projects the states on free atoms' orbitals, made orthogonal by Löwdin's method, and our own script averages over energy, so counts and shares are approximate.", "A shell's centre is the mean energy of the middle 80% of its filled states, over all its element's atoms, and its marks are the means around their 10% and 90% points. Its count includes its share of the bonds, so a formally empty shell has one too.", "Energies are from the valence-band top, and states are counted down to −12 eV, or −17 for Ac 6d, Ge 4s, Ge 4p and S 3p. A shell may have gaps between its marks, so its centre is a mean and needn't be a level. Weight in a distant band can pull a mark far out, and the centre too.", "The shares of the highest filled and the lowest empty state are means over any states that are degenerate with them. Those within 0.3 eV can differ, since a flatter band nearby can outweigh that state.", "The rest of the states lies in shells that aren't named, such as most elements' outer s, or in no orbital, as between the atoms. Most metals' empty p shells aren't projected on, so their neighbours' counts and shares take in part of that weight.", "The d shell of Ac is wide enough to take in part of the neighbours' states, so its weight in the filled states can be too high.", "The f shell of Ac is empty in the free atom, so its count is mixed in from other states, and its weight in the filled states depends much on the projection.", "r²SCAN puts the empty f levels of Ac too low, so their share of the lowest empty states can be too high.", "The values leave out spin–orbit coupling.", "The remaining notes are on the crystal's structure and ground state.", "Without a U, the gap in r²SCAN+rVV10 of a compound with moments on an open d shell can be several times too narrow.", "r²SCAN+rVV10 can choose the wrong magnetic order, or give one to a crystal that really has none."], "caution": "The crystal's structure or ground state is in some doubt; see the notes after the results.", "structure": {"cell": {"a": 10.683, "c": 5.899}, "sites": [["Mn", "1a", 0, 0, 0.0026], ["Ac", "3d", 0.1243, 0.3572, 0.2655], ["Ac", "3d", 0.3571, 0.2346, 0.7556], ["Ge", "1b", "1/3", "2/3", 0.8466], ["Ge", "1c", "2/3", "1/3", 0.3357], ["S", "1b", "1/3", "2/3", 0.4764], ["S", "1c", "2/3", "1/3", 0.9665], ["S", "3d", 0.0811, 0.2406, 0.7641], ["S", "3d", 0.1132, 0.5891, 0.9869], ["S", "3d", 0.2408, 0.1574, 0.2375], ["S", "3d", 0.5231, 0.1139, 0.479]], "relaxed_in": "r²SCAN+rVV10", "starting_structure": "a guess, made by putting other elements into another crystal's structure, and relaxing or resizing it with learned potentials"}, "values": {"filled_shells": {"Mn 3d": {"electrons_per_atom": 5.3, "centre_eV": -2.57, "lower_mark_eV": -3.6, "upper_mark_eV": -0.6}, "Ac 6d": {"electrons_per_atom": 1.8, "centre_eV": null, "lower_mark_eV": null, "upper_mark_eV": -1.5}, "Ac 5f": {"electrons_per_atom": 0.5, "centre_eV": -2.57, "lower_mark_eV": -8.6, "upper_mark_eV": -1.1}, "Ge 4s": {"electrons_per_atom": 1.2, "centre_eV": -10.37, "lower_mark_eV": -15.0, "upper_mark_eV": -7.2}, "Ge 4p": {"electrons_per_atom": 2.2, "centre_eV": null, "lower_mark_eV": null, "upper_mark_eV": -3.4}, "S 3p": {"electrons_per_atom": 4.6, "centre_eV": -2.44, "lower_mark_eV": -4.8, "upper_mark_eV": -1.1}}, "shares_within_0.3_eV_of_the_valence_band_top_percent": {"S 3p": 62, "Mn 3d": 27, "Ac 6d": 4, "Ac 5f": 3, "the rest": 3}, "shares_within_0.3_eV_of_the_conduction_band_bottom_percent": {"Ac 6d": 39, "S 3p": 21, "Ge 4s": 17, "Ac 5f": 6, "Mn 3d": 6, "Ge 4p": 1, "the rest": 9}, "shares_of_the_highest_filled_state_percent": {"S 3p": 65, "Mn 3d": 25, "Ac 6d": 5, "Ac 5f": 2, "the rest": 4}, "shares_of_the_lowest_empty_state_percent": {"Ac 6d": 35, "S 3p": 21, "Ge 4s": 18, "Mn 3d": 15, "Ac 5f": 5, "the rest": 6}, "other_spins_edge_below_the_valence_band_top_eV": 0.5, "other_spins_edge_above_the_conduction_band_bottom_eV": 0.07, "top_and_bottom_have_opposite_spins": true}, "ground_state": {"method": "r²SCAN+rVV10", "program": "our DFT code", "energy_above_hull_meV_per_atom": 0, "magnetic_order": "ferromagnetic", "kind_of_order_is_decided_in_this_method": false}, "notes_on_the_results": {"notes": ["Part of Ac 6d lies far down, among the s bands, which pull its lower mark down to −12.6 eV, and can pull its centre too, which comes out at −4.35 eV, so neither is given as a value.", "Part of Ge 4p lies far down, among the s bands, which pull its lower mark down to −13.1 eV, and can pull its centre too, which comes out at −6.77 eV, so neither is given as a value.", "The remaining notes are on the crystal's structure and ground state.", "The magnetic order is undecided, since the lowest states are too close to rank with confidence.", "The gap depends on the order: in r²SCAN+rVV10 and on the same k-points, another state, with opposed spins and no net moment, has a gap that is 0.10 eV wider."]}, "run_times": {"this_property": ["Our DFT code, r²SCAN+rVV10 single point with density of states (23 atoms, 45 k-points, 360-point k-mesh for the density of states, spin-polarised): 6.0 min on 16 vCPUs (Intel Xeon)."]}}